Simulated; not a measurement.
{"property": "segregation of a dopant, solute or vacancy to a planar fault", "host": "Au", "host_structure": "fcc", "fault": "top of the slip by 1/6[1 1 -2] on (1 1 1)", "guest": "Fe on a site of Au", "series": ["Guests on sites of Au at the top of the slip by 1/6[1 1 -2] on (1 1 1) in fcc Au"], "definition": "A segregation energy is that of the cell with the guest at a site, less that with it at the reference, 10.8 Å from the fault's middle. A negative one means that the fault binds the guest. The crystal has slipped by 0.55 of the vector, where its energy is highest, so a negative one lowers the barrier to slip.", "method": "r²SCAN, with plane waves and PAW, in a fixed periodic cell of 108 sites, in which the faults lie 22 Å apart and the guest 10.1 Å from its images. The learned potential PET-MAD, which knows no charge, relaxed 15 starts, with the guest or its neighbours pushed off each site. r²SCAN relaxed every atom, from each ideal site, keeping each start's symmetry, with each atomic plane's centre held sideways. The plane waves faded out smoothly about a cutoff of 510 eV, with Gaussian smearing of 0.2 eV, and energies are taken to zero width. It was relaxed on 4×4×1 k-points, and its energy is on 6×6×2. The DFT code's search for lower electronic states ran on each final structure, on the coarser mesh, and included magnetic ones. PBEsol and RPBE repeated the main sites as single points on r²SCAN's structures, at 390 and 390 eV. The structures were scaled by 0.990 for PBEsol and 1.018 for RPBE, which brings the pure host to that functional's own volume. There is no spin–orbit coupling, and no vibration or temperature. Neighbours are listed out to 3.56 Å, or to 1.22 times the nearest one's distance if that is more.", "known_errors": "These segregation energies haven't been checked against measurements. Wider or longer cells, or denser k-meshes, moved the energies of ten substitutional solutes in nonmagnetic elemental metals by 0.005 eV (5%) on average, and at most by 0.02. Larger cells weren't tried in compounds. A search with three times the starts and no symmetry changed one of 13 cases drawn at random, none of them an interstitial, by over 0.01 eV. That was Ni in TiN, by 0.06, which can leave its site in several directions. A metal's expansion is an estimate, corrected by the finer mesh's stress and a guessed stiffness, and can differ by 0.05 Å from its relaxed structure's.", "segregation_energy_on_the_site_nearest_the_fault's_middle_eV": {"r2SCAN": 0.054, "PBEsol": 0.083, "RPBE": 0.059}, "agreement": "The methods agree on the sign. They span 0.029, or 44% of their mean size.", "lowest_site_near_the_fault": {"height_ang": -6.0, "segregation_energy_eV": {"r2SCAN": 0.003, "PBEsol": 0.004, "RPBE": 0.003}}, "sites": [{"height_ang": -1.23, "segregation_energy_eV": {"r2SCAN": 0.054, "PBEsol": 0.083, "RPBE": 0.059}, "r2SCAN": {"without_the_guest": {"neighbours_ang": "2 Au at 2.857, 6 Au at 2.916, 3 Au at 2.924, 1 Au at 3.462", "bader_charge_e": 0.0}, "neighbours_ang": "2 Au at 2.792, 4 Au at 2.851, 1 Au at 2.869, 4 Au at 2.878, 1 Au at 3.483", "move_off_the_site_ang": 0.01, "bader_charge_e": 0.88, "moment_muB": 3.3, "segregation_on_the_coarser_mesh_eV": 0.052}}, {"height_ang": -3.62, "segregation_energy_eV": {"r2SCAN": 0.008, "PBEsol": 0.017, "RPBE": 0.012}, "r2SCAN": {"without_the_guest": {"neighbours_ang": "9 Au at 2.916, 3 Au at 2.924", "bader_charge_e": 0.0}, "neighbours_ang": "2 Au at 2.857, 4 Au at 2.864, 6 Au at 2.877", "move_off_the_site_ang": 0.01, "bader_charge_e": 0.88, "moment_muB": 3.29, "segregation_on_the_coarser_mesh_eV": 0.007}}, {"height_ang": -6.0, "segregation_energy_eV": {"r2SCAN": 0.003, "PBEsol": 0.004, "RPBE": 0.003}, "r2SCAN": {"without_the_guest": {"neighbours_ang": "12 Au at 2.916", "bader_charge_e": 0.0}, "neighbours_ang": "2 Au at 2.852, 4 Au at 2.858, 6 Au at 2.879", "move_off_the_site_ang": 0.0, "bader_charge_e": 0.88, "moment_muB": 3.28, "segregation_on_the_coarser_mesh_eV": 0.001}}, {"height_ang": -8.38, "segregation_energy_eV": {"r2SCAN": 0.001}, "r2SCAN": {"without_the_guest": {"neighbours_ang": "12 Au at 2.916", "bader_charge_e": 0.0}, "neighbours_ang": "2 Au at 2.851, 4 Au at 2.858, 6 Au at 2.879", "move_off_the_site_ang": 0.0, "bader_charge_e": 0.88, "moment_muB": 3.28, "segregation_on_the_coarser_mesh_eV": 0.0}}, {"height_ang": -10.76, "role": "the reference", "stands_at_eV": 0.0, "r2SCAN": {"without_the_guest": {"neighbours_ang": "12 Au at 2.917", "bader_charge_e": 0.0}, "neighbours_ang": "2 Au at 2.851, 4 Au at 2.858, 6 Au at 2.879", "move_off_the_site_ang": 0.0, "bader_charge_e": 0.88, "moment_muB": 3.28}}], "change_in_the_fault's_energy_for_each_percent_of_those_sites_mJ_per_m2": {"about": "It's an estimate for dilute guests spread at random, with no segregation. One part sums the energies on the 6 atomic planes of Au nearest the fault, and is uncertain by about 0.7, from the reference alone. The other is from the fault's own stress, as each per cent changes the lattice by −0.066%, taken as alike along all axes.", "r2SCAN": 1.2, "its_parts": {"from_the_sites": 2.8, "from_the_lattice": -1.6}}, "relaxation_volume_at_the_reference_from_the_cell's_pressure_r2SCAN_ang3": -3.5, "clean_fault_r2SCAN": {"energy_mJ_per_m2": 76.1, "expansion_along_the_normal_ang": 0.09, "volume_for_each_site_ang3": 17.62}, "perfect_crystal_r2SCAN": {"space_group": "Fm-3m (225)", "unstrained_cell_to_which_the_indices_refer": {"a_ang": 4.124, "b_ang": 4.124, "c_ang": 4.124, "alpha": 90.0, "beta": 90.0, "gamma": 90.0}, "bulk_modulus_at_fixed_shape_and_sites_GPa": 154}, "structures_r2SCAN": {"about": "The atoms are those nearest the guest, in Å from it, with z along the fault's normal.", "cell_ang": [[8.749, -5.051, 0.0], [0.0, 10.103, 0.0], [0.802, 0.463, 21.524]], "at_a_height_of_-1.23_ang": ["Fe 0.000 0.000 0.000", "Au 0.770 -1.197 2.401", "Au -0.652 1.265 2.401", "Au 1.410 -2.477 -0.008", "Au -1.440 2.459 -0.008", "Au 1.425 2.471 0.011", "Au 2.852 -0.001 0.011", "Au -1.444 -0.834 -2.335", "Au 1.427 -0.829 -2.358", "Au -0.005 1.650 -2.358", "Au -1.443 -2.491 0.013", "Au -2.879 -0.004 0.013", "Au -2.131 -1.230 2.465", "Au 2.256 1.303 2.469", "Au 2.919 1.685 -2.389", "Au -0.016 -3.387 -2.387", "Au -2.941 1.679 -2.387", "Au -0.669 -3.757 2.452", "Au -3.588 1.299 2.452", "Au 3.709 -1.227 2.454", "Au 0.792 3.826 2.454", "Au -0.663 -0.383 4.842", "Au 2.237 -3.738 2.439", "Au -2.118 3.806 2.439", "Au 2.892 -3.369 -2.377", "Au -1.471 4.189 -2.377", "Au -0.014 5.039 0.004", "Au 4.357 -2.531 0.004", "Au 4.365 2.520 0.008", "Au -0.014 -1.689 -4.756"], "at_the_reference": ["Fe 0.000 0.000 0.000", "Au 1.434 0.828 2.321", "Au -1.434 -0.828 -2.321", "Au 0.000 -1.659 2.327", "Au 1.437 -0.829 -2.327", "Au -1.437 0.829 2.327", "Au 0.000 1.659 -2.327", "Au 1.439 -2.492 0.000", "Au -1.439 2.492 0.000", "Au 1.440 2.494 -0.002", "Au 2.880 0.000 -0.002", "Au -1.440 -2.494 0.002", "Au -2.880 0.000 0.002", "Au -0.001 -3.381 -2.383", "Au 2.929 -1.689 2.383", "Au -2.929 1.689 -2.383", "Au 0.001 3.381 2.383", "Au 2.928 1.690 -2.385", "Au -2.928 -1.690 2.385", "Au 1.454 -0.840 4.738", "Au 0.000 -1.679 -4.738", "Au 0.000 1.679 4.738", "Au -1.454 0.840 -4.738", "Au 1.454 0.839 -4.740", "Au -1.454 -0.839 4.740", "Au 2.911 3.365 2.374", "Au -4.370 -0.839 -2.374", "Au 4.370 0.839 2.374", "Au -2.911 -3.365 -2.374", "Au 1.459 -4.203 2.376"]}, "run_times": ["r²SCAN relaxation of the perfect crystal, in the DFT code (1 atoms): 12 s on 8 vCPUs (AMD EPYC).", "r²SCAN single points of the perfect crystal, in the DFT code (9 atoms): 137 s on 8 vCPUs (AMD EPYC).", "r²SCAN relaxations and single points along a slip, in the DFT code, 2 runs (9 atoms): 99 to 1,285 s each on 16 vCPUs (AMD EPYC).", "a search of a guest's sites and forms on the learned potential PET-MAD (108 atoms): 46 s on 16 vCPUs (AMD EPYC).", "r²SCAN runs of the wide cell without a guest, in the DFT code, 2 runs (108 atoms): 155 to 742 s each on 16 vCPUs (AMD EPYC, AMD EPYC 9755).", "r²SCAN relaxation and single point of a guest at one site, in the DFT code, 5 runs (108 atoms): 4,183 to 13,692 s each on 16 vCPUs (AMD EPYC 9755, Intel Xeon).", "PBEsol search for the perfect crystal's volume, in the DFT code (1 atoms): 5 s on 8 vCPUs (AMD EPYC).", "PBEsol single points on r²SCAN's structures, in the DFT code, 4 runs (108 atoms): 721 to 1,632 s each on 16 vCPUs (AMD EPYC 9755, Intel Xeon).", "RPBE search for the perfect crystal's volume, in the DFT code (1 atoms): 5 s on 8 vCPUs (AMD EPYC).", "RPBE single points on r²SCAN's structures, in the DFT code, 4 runs (108 atoms): 1,720 to 3,793 s each on 16 vCPUs (AMD EPYC 9755, Intel Xeon, Intel Xeon 6975P-C)."]}